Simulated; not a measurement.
{"material": "Cmcm Ta₃N₅(001) on R-3m CaCN₂(01-12)", "family": "junctions of semiconductors and insulators", "design": {"substrate": "CaCN2", "film": "Ta3N5", "fit": 1}, "method": "One abrupt interface between two stoichiometric slabs in vacuum, at 0 K, with the film strained to the substrate. Indices are on the axes of each space group's standard setting. Each crystal was relaxed beforehand in r²SCAN+rVV10 in VASP. The learned potential PET-MAD ranked its faces and endings, and with D3 chose the arrangement, and but for magnetic metals and some other magnets set the film's thinning and inner displacements and each slab's far face, which DFT holds as they are. r²SCAN+rVV10 in our DFT code (PAW, 480 eV, dipole correction) relaxed up to 6 Å on each side of the interface, and the same atoms of each slab alone, for up to three pairs of endings. The values are those of the pair with the highest work of separation less the cost of its two cuts, which is the potential's less what the bare slabs gain in DFT. Band edges are those of the unstrained bulk crystals in HSE06, plus any spin–orbit shift from r²SCAN in VASP, lined up by the atoms' potentials in each slab's middle, and followed to the interface along any field there.", "check_against_measurements": {"summary": "The valence offsets were compared with published measurements on 103 pairs, whatever face was measured, and the conduction offsets on 40, many of them derived from measured gaps. They were 0.91 and 0.93 eV off (root mean square). Half of the valence offsets were within 0.38 eV, but 19 missed by over 1 eV, and the worst by 3.9 eV. Sorted afterwards, those with a face that is said to be made neutral by a partly filled plane, or with a warning of a field, did no better than predicting no change, and those with a gap of over 6 eV were about 1.2 eV off. The work and the dipole are unchecked. About a fifth of the library was added after this comparison: most of its magnets, ordered alloys and semimetals, every crystal of over 24 atoms, and those with Pr, Nd or a noble gas.", "properties": {"valence offset": {"bar": "missed, with a mean error in a change of 0.92 eV, against a bar of 0.35 and 1.76 for predicting no change", "least_change_taken_as_resolved": "0.95 eV"}, "conduction offset": {"bar": "missed, with a mean error in a change of 0.70 eV, against a bar of 0.35 and 1.42 for predicting no change", "least_change_taken_as_resolved": "0.95 eV"}}}, "known_limit": "Our DFT code often warns that a k-mesh, which is shifted off Γ, lacks the crystal's symmetry. For 107 bulk crystals with that warning, the HSE06 gaps were within 0.1 eV of VASP's. Its effect on the slabs is untested.", "warnings": ["Nothing tests how far the two crystals would react in time, or whether this interface could be grown. Other faces, endings or oxygen contents can give very different values."], "substrate": {"formula": "CaCN2", "space_group": "R-3m", "lattice_lengths_A": [3.667, 3.667, 14.834], "face": "(01-12)", "cells_in_the_ending": 1, "outer_planes_before_relaxing": "N, CaC at 0.5 Å, N at 1.0 Å, N at 2.9 Å", "on_the_relaxed_bare_face": "each element's outermost atom lies at a depth of 0.0 Å for N, 0.4 Å for C and 0.4 Å for Ca", "hse06_gap_eV": 4.85, "r2scan_rvv10_gap_without_spin_orbit_coupling_eV": 3.92, "spin_orbit_coupling_included": false, "bare_ionisation_energy_eV": 5.4, "bare_electron_affinity_eV": 0.55}, "film": {"formula": "Ta3N5", "space_group": "Cmcm", "lattice_lengths_A": [3.874, 10.24, 10.272], "face": "(001)", "cells_in_the_ending": 1, "outer_planes_before_relaxing": "TaN, N at 0.6 Å, TaN at 2.0 Å", "on_the_relaxed_bare_face": "each element's outermost atom lies at a depth of 0.0 Å for N and 0.2 Å for Ta", "note": "The lattice lengths are the unstrained crystal's, and the bare levels the strained film's.", "hse06_gap_eV": 2.24, "r2scan_rvv10_gap_without_spin_orbit_coupling_eV": 1.58, "spin_orbit_coupling_included": true, "bare_ionisation_energy_eV": 5.31, "bare_electron_affinity_eV": 3.07}, "fit": "4 cells of Ta₃N₅(001) on 4 of CaCN₂(01-12), with [1-10] along [01-1-1], in 78.9 Å² and 272 atoms; the film is strained by +1.2% and −1.7% in the plane and +0.3% along its normal", "values": {"valence_offset_eV": 1.11, "conduction_offset_eV": -1.51, "work_of_separation_J_per_m2": 1.4, "shortest_distance_across_A": 2.2, "interface_dipole_eV": 1.02, "alignment": "straddling (type I), with the lower conduction edge in Ta₃N₅ and the higher valence edge in Ta₃N₅"}, "standard_errors": {}, "definitions": {"valence_offset_eV": "The film's valence edge less the substrate's.", "conduction_offset_eV": "The film's conduction edge less the substrate's.", "work_of_separation_J_per_m2": "The energy to part the interface into two relaxed slabs, with the film still strained.", "shortest_distance_across_A": "The shortest distance between an atom of the substrate and one of the film.", "interface_dipole_eV": "How far joining raises the film's levels against the substrate's, from where a common vacuum level puts them."}, "search": ["the learned potential PET-MAD, with D3's dispersion, relaxed 32 placings, and has a work of separation of 1.46 J/m² for this one", "CaCN₂ ends, before relaxing and in one cell of its face, in N, CaC at 0.5 Å, N at 1.0 Å, N at 2.9 Å", "Ta₃N₅ ends, before relaxing and in one cell of its face, in TaN, N at 0.6 Å, TaN at 2.0 Å"], "other_endings": [], "bonding": "shortest distance across 2.20 Å (Ta–N, the film's atom first); contacts within 1.17 times their covalent radii and 0.7 Å of both atoms' shortest: Ta–N 5.1 per nm² at 2.20–2.29 Å, N–Ca 6.3 per nm² at 2.40–2.67 Å, Ta–C 3.8 per nm² at 2.63–2.88 Å", "structure": {"cell_A": [[0.0, 5.379, 0.0], [-14.668, 0.0, 0.0], [0.0, 0.0, 60.48]], "symbols": "N Ca C N N Ca C N N Ca C N N Ca C N N Ca C N N Ca C N N Ca C N N Ca C N N Ca C N N Ca C N N Ca C N N Ca C N N Ca C N N Ca C N N Ca C N N Ca C N N Ca C N N Ca C N N Ca C N N Ca C N N Ca C N N Ca C N N Ca C N N Ca C N N Ca C N N Ca C N N Ca C N N Ca C N Ta N N Ta N N N Ta Ta N N Ta N N N Ta Ta N N Ta N N N Ta Ta N N Ta N N N Ta Ta N N Ta N N N Ta Ta N N Ta N N N Ta Ta N N Ta N N N Ta Ta N N Ta N N N Ta Ta N N Ta N N N Ta Ta N N Ta N N N Ta Ta N N Ta N N N Ta Ta N N Ta N N N Ta Ta N N Ta N N N Ta Ta N N Ta N N N Ta Ta N N Ta N N N Ta Ta N N Ta N N N Ta Ta N N Ta N N N Ta Ta N N Ta N N N Ta Ta N N Ta N N N Ta Ta N N Ta N N N Ta", "substrate_atoms": 112, "positions_from_the_learned_potential_A": [[-9.17, 1.68, 7.9], [-11.0, 3.15, 8.34], [-9.16, 0.52, 8.26], [-9.16, 4.72, 8.65], [-11.0, 2.97, 10.74], [-9.17, 4.52, 11.16], [-11.0, 1.83, 11.2], [-7.33, 0.7, 11.66], [-9.17, 4.2, 13.62], [-11.0, 0.38, 14.1], [-9.17, 3.07, 14.1], [-9.17, 1.94, 14.59], [-11.0, 0.07, 16.54], [-9.17, 1.63, 17.02], [-11.0, 4.32, 17.02], [-7.33, 3.19, 17.51], [-9.17, 1.32, 19.46], [-11.0, 2.88, 19.94], [-9.17, 0.19, 19.94], [-9.17, 4.44, 20.43], [-11.05, 2.56, 22.46], [-9.18, 4.07, 22.84], [-11.0, 1.43, 22.93], [-7.32, 0.21, 23.29], [-9.11, 3.57, 25.4], [-10.99, 5.25, 25.79], [-9.06, 2.44, 25.83], [-9.01, 1.26, 26.22], [-5.5, 1.68, 7.9], [-7.33, 3.15, 8.34], [-5.5, 0.52, 8.26], [-5.5, 4.72, 8.65], [-7.33, 2.97, 10.74], [-5.5, 4.52, 11.16], [-7.33, 1.83, 11.2], [-3.67, 0.7, 11.66], [-5.5, 4.2, 13.62], [-7.33, 0.38, 14.1], [-5.5, 3.07, 14.1], [-5.5, 1.94, 14.59], [-7.33, 0.07, 16.54], [-5.5, 1.63, 17.02], [-7.33, 4.32, 17.02], [-3.67, 3.19, 17.51], [-5.5, 1.32, 19.46], [-7.33, 2.88, 19.94], [-5.5, 0.19, 19.94], [-5.5, 4.44, 20.43], [-7.29, 2.51, 22.43], [-5.46, 4.15, 22.76], [-7.3, 1.37, 22.86], [-3.74, 0.4, 23.38], [-5.2, 4.12, 26.13], [-7.22, 5.28, 25.64], [-5.41, 2.92, 25.84], [-5.65, 1.79, 25.54], [-1.83, 1.68, 7.9], [-3.66, 3.15, 8.34], [-1.83, 0.52, 8.26], [-1.83, 4.72, 8.65], [-3.67, 2.97, 10.74], [-1.83, 4.52, 11.16], [-3.67, 1.83, 11.2], [-14.67, 0.7, 11.66], [-1.83, 4.2, 13.62], [-3.67, 0.38, 14.1], [-1.83, 3.07, 14.1], [-1.83, 1.94, 14.59], [-3.67, 0.07, 16.54], [-1.83, 1.63, 17.02], [-3.67, 4.32, 17.02], [-0.0, 3.19, 17.51], [-1.83, 1.32, 19.46], [-3.67, 2.88, 19.94], [-1.83, 0.19, 19.94], [-1.83, 4.44, 20.43], [-3.62, 2.66, 22.44], [-1.81, 4.33, 22.82], [-3.69, 1.53, 22.91], [-14.64, 0.48, 23.5], [-1.92, 4.33, 25.26], [-3.62, 0.56, 25.88], [-1.86, 3.22, 25.71], [-1.76, 2.11, 26.27], [-12.83, 1.68, 7.9], [-14.66, 3.15, 8.34], [-12.83, 0.52, 8.26], [-12.83, 4.72, 8.65], [-0.0, 2.97, 10.74], [-12.83, 4.52, 11.16], [-14.67, 1.83, 11.2], [-11.0, 0.7, 11.66], [-12.83, 4.2, 13.62], [0.0, 0.38, 14.1], [-12.83, 3.07, 14.1], [-12.83, 1.94, 14.59], [-14.67, 0.07, 16.54], [-12.83, 1.63, 17.02], [0.0, 4.32, 17.02], [-11.0, 3.19, 17.51], [-12.83, 1.32, 19.46], [0.0, 2.88, 19.94], [-12.83, 0.19, 19.94], [-12.83, 4.44, 20.43], [-0.04, 2.7, 22.46], [-12.88, 4.24, 22.86], [-0.01, 1.59, 22.98], [-10.94, 0.29, 23.4], [-13.01, 3.93, 25.36], [-0.05, 0.3, 26.15], [-12.82, 2.8, 25.74], [-12.62, 1.64, 26.14], [-1.57, 2.93, 52.33], [-14.59, 1.76, 52.58], [-0.95, 4.57, 51.86], [-0.34, 0.64, 50.75], [-1.93, 1.98, 50.65], [-0.86, 4.7, 49.25], [-14.58, 1.79, 48.84], [-1.54, 3.0, 48.65], [-0.52, 0.16, 47.43], [-2.16, 1.36, 47.29], [-1.19, 3.83, 46.82], [-1.77, 2.42, 45.48], [-0.16, 1.13, 45.48], [-1.2, 3.83, 44.13], [-2.16, 1.36, 43.66], [-0.52, 0.16, 43.52], [-1.54, 3.01, 42.28], [-14.57, 1.81, 42.14], [-0.87, 4.72, 41.67], [-0.29, 0.75, 40.32], [-1.9, 2.04, 40.33], [-0.86, 4.72, 38.98], [-14.57, 1.81, 38.51], [-1.54, 3.01, 38.37], [-0.52, 0.16, 37.13], [-2.16, 1.36, 36.99], [-1.19, 3.83, 36.52], [-1.77, 2.42, 35.17], [-0.16, 1.13, 35.18], [-1.2, 3.83, 33.83], [-2.16, 1.36, 33.36], [-0.52, 0.16, 33.22], [-1.54, 2.98, 31.99], [-14.58, 1.77, 31.82], [-0.87, 4.68, 31.37], [-0.28, 0.59, 29.88], [-1.9, 1.93, 30.03], [-0.77, 4.62, 28.52], [-14.5, 1.81, 28.26], [-1.52, 2.91, 28.33], [-5.24, 4.28, 52.33], [-3.59, 3.11, 52.58], [-4.62, 0.54, 51.86], [-4.01, 1.99, 50.75], [-5.59, 3.32, 50.65], [-4.52, 0.67, 49.25], [-3.57, 3.14, 48.84], [-5.21, 4.35, 48.65], [-4.19, 1.5, 47.43], [-5.83, 2.71, 47.29], [-4.86, 5.17, 46.82], [-5.43, 3.76, 45.48], [-3.83, 2.47, 45.48], [-4.86, 5.17, 44.13], [-5.83, 2.7, 43.66], [-4.19, 1.5, 43.52], [-5.2, 4.36, 42.28], [-3.56, 3.16, 42.14], [-4.53, 0.69, 41.67], [-3.95, 2.09, 40.32], [-5.57, 3.39, 40.33], [-4.53, 0.69, 38.98], [-3.56, 3.16, 38.51], [-5.21, 4.36, 38.37], [-4.19, 1.5, 37.13], [-5.83, 2.71, 36.99], [-4.86, 5.17, 36.52], [-5.43, 3.76, 35.17], [-3.83, 2.47, 35.18], [-4.86, 5.17, 33.83], [-5.83, 2.7, 33.36], [-4.19, 1.5, 33.22], [-5.2, 4.35, 31.98], [-3.57, 3.13, 31.81], [-4.54, 0.67, 31.37], [-3.99, 2.04, 29.9], [-5.6, 3.37, 30.01], [-4.44, 0.66, 28.55], [-3.5, 3.27, 28.32], [-5.2, 4.38, 28.3], [-8.9, 0.24, 52.33], [-7.25, 4.45, 52.58], [-8.28, 1.88, 51.86], [-7.68, 3.33, 50.75], [-9.26, 4.67, 50.65], [-8.19, 2.01, 49.25], [-7.24, 4.48, 48.84], [-8.87, 0.31, 48.65], [-7.85, 2.85, 47.43], [-9.49, 4.05, 47.29], [-8.53, 1.14, 46.82], [-9.1, 5.11, 45.48], [-7.5, 3.81, 45.48], [-8.53, 1.14, 44.13], [-9.5, 4.05, 43.66], [-7.86, 2.85, 43.52], [-8.87, 0.32, 42.28], [-7.23, 4.5, 42.14], [-8.2, 2.03, 41.67], [-7.62, 3.44, 40.32], [-9.23, 4.73, 40.33], [-8.19, 2.03, 38.98], [-7.23, 4.5, 38.51], [-8.87, 0.32, 38.37], [-7.85, 2.85, 37.13], [-9.49, 4.05, 36.99], [-8.53, 1.14, 36.52], [-9.1, 5.11, 35.17], [-7.5, 3.81, 35.18], [-8.53, 1.14, 33.83], [-9.5, 4.05, 33.36], [-7.86, 2.85, 33.22], [-8.88, 0.36, 31.99], [-7.23, 4.53, 31.86], [-8.19, 2.07, 31.41], [-7.66, 3.52, 29.97], [-9.24, 4.83, 30.05], [-8.34, 2.16, 28.84], [-7.23, 4.75, 28.17], [-8.88, 0.53, 28.32], [-12.57, 1.59, 52.33], [-10.92, 0.42, 52.58], [-11.95, 3.23, 51.86], [-11.34, 4.68, 50.75], [-12.93, 0.63, 50.65], [-11.86, 3.36, 49.25], [-10.91, 0.45, 48.84], [-12.54, 1.66, 48.65], [-11.52, 4.19, 47.43], [-13.16, 0.02, 47.29], [-12.19, 2.48, 46.82], [-12.77, 1.07, 45.48], [-11.16, 5.16, 45.48], [-12.2, 2.48, 44.13], [-13.16, 0.02, 43.66], [-11.52, 4.19, 43.52], [-12.54, 1.67, 42.28], [-10.9, 0.47, 42.14], [-11.87, 3.38, 41.67], [-11.29, 4.78, 40.32], [-12.9, 0.7, 40.33], [-11.86, 3.38, 38.98], [-10.9, 0.47, 38.51], [-12.54, 1.67, 38.37], [-11.52, 4.19, 37.13], [-13.16, 0.02, 36.99], [-12.19, 2.48, 36.52], [-12.77, 1.07, 35.17], [-11.16, 5.16, 35.18], [-12.2, 2.48, 33.83], [-13.16, 0.02, 33.36], [-11.52, 4.19, 33.22], [-12.55, 1.66, 31.99], [-10.91, 0.46, 31.86], [-11.87, 3.36, 31.4], [-11.29, 4.72, 29.96], [-12.9, 0.61, 30.04], [-11.79, 3.28, 28.76], [-10.91, 0.43, 28.17], [-12.47, 1.67, 28.32]], "relaxed_positions_A": [[-9.17, 1.68, 7.9], [-11.0, 3.15, 8.34], [-9.16, 0.52, 8.26], [-9.16, 4.72, 8.65], [-11.0, 2.97, 10.74], [-9.17, 4.52, 11.16], [-11.0, 1.83, 11.2], [-7.33, 0.7, 11.66], [-9.17, 4.2, 13.62], [-11.0, 0.38, 14.1], [-9.17, 3.07, 14.1], [-9.17, 1.94, 14.59], [-11.0, 0.07, 16.54], [-9.17, 1.63, 17.02], [-11.0, 4.32, 17.02], [-7.33, 3.19, 17.51], [-9.17, 1.32, 19.46], [-11.0, 2.88, 19.94], [-9.17, 0.19, 19.94], [-9.17, 4.44, 20.43], [-11.06, 2.52, 22.4], [-9.19, 4.02, 22.84], [-11.01, 1.38, 22.88], [-7.34, 0.18, 23.19], [-9.13, 3.57, 25.29], [-11.02, 5.17, 25.79], [-9.09, 2.42, 25.71], [-9.06, 1.24, 26.08], [-5.5, 1.68, 7.9], [-7.33, 3.15, 8.34], [-5.5, 0.52, 8.26], [-5.5, 4.72, 8.65], [-7.33, 2.97, 10.74], [-5.5, 4.52, 11.16], [-7.33, 1.83, 11.2], [-3.67, 0.7, 11.66], [-5.5, 4.2, 13.62], [-7.33, 0.38, 14.1], [-5.5, 3.07, 14.1], [-5.5, 1.94, 14.59], [-7.33, 0.07, 16.54], [-5.5, 1.63, 17.02], [-7.33, 4.32, 17.02], [-3.67, 3.19, 17.51], [-5.5, 1.32, 19.46], [-7.33, 2.88, 19.94], [-5.5, 0.19, 19.94], [-5.5, 4.44, 20.43], [-7.29, 2.5, 22.38], [-5.45, 4.11, 22.81], [-7.31, 1.34, 22.78], [-3.75, 0.38, 23.29], [-5.2, 4.14, 25.93], [-7.24, 5.29, 25.58], [-5.44, 2.94, 25.67], [-5.68, 1.79, 25.41], [-1.83, 1.68, 7.9], [-3.66, 3.15, 8.34], [-1.83, 0.52, 8.26], [-1.83, 4.72, 8.65], [-3.67, 2.97, 10.74], [-1.83, 4.52, 11.16], [-3.67, 1.83, 11.2], [-14.67, 0.7, 11.66], [-1.83, 4.2, 13.62], [-3.67, 0.38, 14.1], [-1.83, 3.07, 14.1], [-1.83, 1.94, 14.59], [-3.67, 0.07, 16.54], [-1.83, 1.63, 17.02], [-3.67, 4.32, 17.02], [0.0, 3.19, 17.51], [-1.83, 1.32, 19.46], [-3.67, 2.88, 19.94], [-1.83, 0.19, 19.94], [-1.83, 4.44, 20.43], [-3.61, 2.66, 22.4], [-1.81, 4.33, 22.83], [-3.68, 1.52, 22.84], [-14.63, 0.45, 23.38], [-1.94, 4.36, 25.22], [-3.63, 0.61, 25.88], [-1.85, 3.21, 25.6], [-1.74, 2.08, 26.08], [-12.83, 1.68, 7.9], [-14.66, 3.15, 8.34], [-12.83, 0.52, 8.26], [-12.83, 4.72, 8.65], [-0.0, 2.97, 10.74], [-12.83, 4.52, 11.16], [-14.67, 1.83, 11.2], [-11.0, 0.7, 11.66], [-12.83, 4.2, 13.62], [0.0, 0.38, 14.1], [-12.83, 3.07, 14.1], [-12.83, 1.94, 14.59], [-14.67, 0.07, 16.54], [-12.83, 1.63, 17.02], [0.0, 4.32, 17.02], [-11.0, 3.19, 17.51], [-12.83, 1.32, 19.46], [0.0, 2.88, 19.94], [-12.83, 0.19, 19.94], [-12.83, 4.44, 20.43], [-0.05, 2.7, 22.39], [-12.89, 4.21, 22.86], [-0.01, 1.57, 22.89], [-10.95, 0.25, 23.35], [-13.06, 3.9, 25.27], [-0.06, 0.27, 26.14], [-12.84, 2.76, 25.63], [-12.61, 1.6, 26.02], [-1.56, 2.97, 52.21], [-14.58, 1.79, 52.45], [-0.94, 4.61, 51.74], [-0.33, 0.68, 50.62], [-1.92, 2.01, 50.52], [-0.85, 4.74, 49.13], [-14.56, 1.83, 48.72], [-1.53, 3.04, 48.53], [-0.51, 0.19, 47.3], [-2.15, 1.39, 47.17], [-1.18, 3.86, 46.7], [-1.76, 2.45, 45.35], [-0.15, 1.16, 45.35], [-1.18, 3.86, 44.0], [-2.15, 1.39, 43.53], [-0.51, 0.19, 43.39], [-1.53, 3.04, 42.15], [-14.55, 1.85, 42.01], [-0.85, 4.76, 41.55], [-0.28, 0.78, 40.2], [-1.89, 2.08, 40.2], [-0.85, 4.76, 38.85], [-14.55, 1.85, 38.39], [-1.53, 3.04, 38.25], [-0.51, 0.19, 37.0], [-2.15, 1.39, 36.87], [-1.18, 3.86, 36.39], [-1.76, 2.45, 35.05], [-0.15, 1.16, 35.05], [-1.18, 3.86, 33.7], [-2.15, 1.39, 33.23], [-0.51, 0.19, 33.09], [-1.53, 3.0, 31.88], [-14.57, 1.81, 31.69], [-0.85, 4.71, 31.25], [-0.29, 0.61, 29.79], [-1.89, 1.96, 29.9], [-0.8, 4.65, 28.4], [-14.51, 1.8, 28.11], [-1.52, 2.93, 28.2], [-5.23, 4.31, 52.21], [-3.58, 3.14, 52.45], [-4.6, 0.57, 51.74], [-4.0, 2.02, 50.62], [-5.58, 3.36, 50.52], [-4.51, 0.7, 49.13], [-3.56, 3.17, 48.72], [-5.19, 4.38, 48.53], [-4.18, 1.54, 47.3], [-5.82, 2.74, 47.17], [-4.85, 5.2, 46.7], [-5.42, 3.8, 45.35], [-3.82, 2.5, 45.35], [-4.85, 5.2, 44.0], [-5.82, 2.74, 43.53], [-4.18, 1.54, 43.39], [-5.19, 4.39, 42.15], [-3.55, 3.19, 42.01], [-4.52, 0.72, 41.55], [-3.94, 2.13, 40.2], [-5.55, 3.42, 40.2], [-4.52, 0.72, 38.85], [-3.55, 3.19, 38.39], [-5.2, 4.39, 38.25], [-4.18, 1.54, 37.0], [-5.82, 2.74, 36.87], [-4.85, 5.2, 36.39], [-5.42, 3.8, 35.05], [-3.82, 2.5, 35.05], [-4.85, 5.2, 33.7], [-5.82, 2.74, 33.23], [-4.18, 1.54, 33.09], [-5.19, 4.37, 31.88], [-3.56, 3.16, 31.66], [-4.52, 0.7, 31.24], [-3.98, 2.03, 29.79], [-5.59, 3.38, 29.88], [-4.43, 0.62, 28.43], [-3.52, 3.19, 28.13], [-5.2, 4.35, 28.16], [-8.89, 0.28, 52.21], [-7.24, 4.48, 52.45], [-8.27, 1.92, 51.74], [-7.66, 3.37, 50.62], [-9.25, 4.7, 50.52], [-8.18, 2.05, 49.13], [-7.23, 4.51, 48.72], [-8.86, 0.35, 48.53], [-7.84, 2.88, 47.3], [-9.48, 4.08, 47.17], [-8.52, 1.17, 46.7], [-9.09, 5.14, 45.35], [-7.48, 3.85, 45.35], [-8.52, 1.17, 44.0], [-9.48, 4.08, 43.53], [-7.84, 2.88, 43.39], [-8.86, 0.35, 42.15], [-7.22, 4.53, 42.01], [-8.19, 2.07, 41.55], [-7.61, 3.47, 40.2], [-9.22, 4.77, 40.2], [-8.18, 2.07, 38.85], [-7.22, 4.54, 38.39], [-8.86, 0.35, 38.25], [-7.84, 2.88, 37.0], [-9.48, 4.08, 36.87], [-8.52, 1.17, 36.39], [-9.09, 5.14, 35.05], [-7.48, 3.85, 35.05], [-8.52, 1.17, 33.7], [-9.48, 4.08, 33.23], [-7.84, 2.88, 33.09], [-8.87, 0.37, 31.89], [-7.21, 4.56, 31.73], [-8.19, 2.1, 31.28], [-7.66, 3.52, 29.88], [-9.23, 4.83, 29.92], [-8.29, 2.17, 28.68], [-7.23, 4.74, 28.02], [-8.87, 0.53, 28.22], [-12.56, 1.62, 52.21], [-10.91, 0.45, 52.45], [-11.94, 3.26, 51.74], [-11.33, 4.71, 50.62], [-12.92, 0.67, 50.52], [-11.85, 3.39, 49.13], [-10.9, 0.48, 48.72], [-12.53, 1.69, 48.53], [-11.51, 4.23, 47.3], [-13.15, 0.05, 47.17], [-12.18, 2.52, 46.7], [-12.76, 1.11, 45.35], [-11.15, 5.19, 45.35], [-12.19, 2.51, 44.0], [-13.15, 0.05, 43.53], [-11.51, 4.23, 43.39], [-12.53, 1.7, 42.15], [-10.89, 0.5, 42.01], [-11.86, 3.41, 41.55], [-11.28, 4.82, 40.2], [-12.89, 0.73, 40.2], [-11.85, 3.41, 38.85], [-10.89, 0.5, 38.39], [-12.53, 1.7, 38.25], [-11.51, 4.23, 37.0], [-13.15, 0.05, 36.87], [-12.18, 2.52, 36.39], [-12.76, 1.11, 35.05], [-11.15, 5.19, 35.05], [-12.19, 2.51, 33.7], [-13.15, 0.05, 33.23], [-11.51, 4.23, 33.09], [-12.54, 1.68, 31.88], [-10.9, 0.5, 31.73], [-11.85, 3.39, 31.27], [-11.3, 4.75, 29.85], [-12.9, 0.66, 29.93], [-11.83, 3.38, 28.55], [-10.9, 0.49, 28.08], [-12.48, 1.72, 28.21]], "largest_force_eV_per_A": 0.024}, "run_times": ["structure search with the learned potential PET-MAD and D3 (272 atoms): 704 s on 16 vCPUs (AMD EPYC).", "r²SCAN+rVV10 potentials and edges of a bulk crystal in our DFT code, 2 runs (4 to 16 atoms): 5 to 6 s each on 16 vCPUs (AMD EPYC).", "HSE06 band edges of a bulk crystal in our DFT code, 2 runs (4 to 16 atoms): 8 to 13 s each on 16 vCPUs (AMD EPYC, Intel Xeon).", "r²SCAN+rVV10 relaxation of a slab in our DFT code, 4 runs (112 to 272 atoms): 120 to 4,035 s each on 16 vCPUs (Intel Xeon).", "r²SCAN+rVV10 single point of a slab in our DFT code, 3 runs (112 to 272 atoms): 113 to 387 s each on 16 vCPUs (Intel Xeon)."]}